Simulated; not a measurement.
{"property": "segregation of a dopant, solute or vacancy to a planar fault", "host": "RuAl", "host_structure": "B2", "fault": "top of the slip by [0 0 1] on (1 1 0)", "guest": "Pt on a site of Al", "series": ["Guests on sites of Al at the top of the slip by [0 0 1] on (1 1 0) in B2 RuAl"], "definition": "A segregation energy is that of the cell with the guest at a site, less that with it at the reference, 9.5 Å from the fault's middle. A negative one means that the fault binds the guest. The crystal has slipped by 0.50 of the vector, where its energy is highest, so a negative one lowers the barrier to slip.", "method": "r²SCAN, with plane waves and PAW, in a fixed periodic cell of 120 sites, in which the faults lie 21 Å apart and the guest 8.4 Å from its images. The learned potential PET-MAD, which knows no charge, relaxed 15 starts, with the guest or its neighbours pushed off each site. r²SCAN relaxed every atom, from each ideal site, keeping each start's symmetry, with each atomic plane's centre held sideways. The plane waves faded out smoothly about a cutoff of 570 eV, with Gaussian smearing of 0.2 eV, and energies are taken to zero width. It was relaxed on 3×3×1 k-points, and its energy is on 9×8×3. The DFT code's search for lower electronic states ran on each final structure, on the coarser mesh, and included magnetic ones. PBEsol and RPBE repeated the main sites as single points on r²SCAN's structures, at 360 and 360 eV. The structures were scaled by 0.998 for PBEsol and 1.013 for RPBE, which brings the pure host to that functional's own volume. There is no spin–orbit coupling, and no vibration or temperature. Neighbours are listed out to 3.15 Å, or to 1.22 times the nearest one's distance if that is more.", "known_errors": "These segregation energies haven't been checked against measurements. Wider or longer cells, or denser k-meshes, moved the energies of ten substitutional solutes in nonmagnetic elemental metals by 0.005 eV (5%) on average, and at most by 0.02. Larger cells weren't tried in compounds. A search with three times the starts and no symmetry changed one of 13 cases drawn at random, none of them an interstitial, by over 0.01 eV. That was Ni in TiN, by 0.06, which can leave its site in several directions. A metal's expansion is an estimate, corrected by the finer mesh's stress and a guessed stiffness, and can differ by 0.05 Å from its relaxed structure's.", "doubts": ["Some of these results are doubtful; see the notes after them."], "segregation_energy_on_the_site_nearest_the_fault's_middle_eV": {"r2SCAN": 0.846, "PBEsol": 0.677, "RPBE": 0.622}, "agreement": "The methods agree on the sign. They span 0.224, or 31% of their mean size.", "lowest_site_near_the_fault": {"height_ang": -3.13, "segregation_energy_eV": {"r2SCAN": -0.097, "PBEsol": -0.192, "RPBE": -0.18}}, "sites": [{"height_ang": -1.22, "segregation_energy_eV": {"r2SCAN": 0.846, "PBEsol": 0.677, "RPBE": 0.622}, "r2SCAN": {"without_the_guest": {"neighbours_ang": "1 Ru at 2.441, 2 Ru at 2.470, 4 Ru at 2.602, 2 Al at 2.848, 2 Al at 2.983", "bader_charge_e": 1.98, "moment_muB": -0.01}, "neighbours_ang": "1 Ru at 2.475, 2 Ru at 2.599, 4 Ru at 2.673, 1 Al at 2.973, 3 Al at 2.985", "move_off_the_site_ang": 0.21, "bader_charge_e": -0.62, "moment_muB": 0.01, "segregation_on_the_coarser_mesh_eV": 0.846}}, {"height_ang": -3.13, "segregation_energy_eV": {"r2SCAN": -0.097, "PBEsol": -0.192, "RPBE": -0.18}, "r2SCAN": {"without_the_guest": {"neighbours_ang": "4 Ru at 2.584, 2 Ru at 2.595, 2 Ru at 2.675, 2 Al at 2.848, 2 Al at 2.983, 2 Al at 3.021", "bader_charge_e": 2.11, "moment_muB": -0.0}, "neighbours_ang": "4 Ru at 2.614, 2 Ru at 2.660, 2 Ru at 2.691, 2 Al at 2.738, 1 Al at 2.984, 1 Al at 3.001, 2 Al at 3.108", "move_off_the_site_ang": 0.1, "bader_charge_e": -0.8, "moment_muB": -0.0, "segregation_on_the_coarser_mesh_eV": -0.124}}, {"height_ang": -5.3, "segregation_energy_eV": {"r2SCAN": 0.019}, "r2SCAN": {"without_the_guest": {"neighbours_ang": "4 Ru at 2.580, 4 Ru at 2.584, 2 Al at 2.957, 2 Al at 2.983, 2 Al at 3.021", "bader_charge_e": 2.12, "moment_muB": 0.0}, "neighbours_ang": "2 Ru at 2.603, 4 Ru at 2.607, 2 Ru at 2.628, 2 Al at 2.942, 1 Al at 2.969, 1 Al at 2.979, 2 Al at 3.037", "move_off_the_site_ang": 0.02, "bader_charge_e": -0.65, "moment_muB": -0.0, "segregation_on_the_coarser_mesh_eV": -0.011}}, {"height_ang": -7.37, "segregation_energy_eV": {"r2SCAN": -0.065}, "r2SCAN": {"without_the_guest": {"neighbours_ang": "6 Ru at 2.585, 2 Ru at 2.592, 2 Al at 2.957, 2 Al at 2.983, 2 Al at 3.002", "bader_charge_e": 2.11, "moment_muB": 0.0}, "neighbours_ang": "5 Ru at 2.611, 1 Ru at 2.616, 2 Ru at 2.623, 2 Al at 2.959, 2 Al at 2.974, 2 Al at 3.000", "move_off_the_site_ang": 0.0, "bader_charge_e": -0.66, "moment_muB": 0.0, "segregation_on_the_coarser_mesh_eV": -0.102}}, {"height_ang": -9.51, "role": "the reference", "stands_at_eV": 0.0, "r2SCAN": {"without_the_guest": {"neighbours_ang": "8 Ru at 2.582, 2 Al at 2.969, 2 Al at 2.983, 2 Al at 3.002", "bader_charge_e": 2.12, "moment_muB": -0.0}, "neighbours_ang": "6 Ru at 2.611, 2 Ru at 2.618, 2 Al at 2.965, 2 Al at 2.973, 2 Al at 3.001", "move_off_the_site_ang": 0.0, "bader_charge_e": -0.66, "moment_muB": 0.0}}], "clean_fault_r2SCAN": {"energy_mJ_per_m2": 1130, "expansion_along_the_normal_ang": 0.31, "volume_for_each_site_ang3": 13.47}, "perfect_crystal_r2SCAN": {"space_group": "Pm-3m (221)", "unstrained_cell_to_which_the_indices_refer": {"a_ang": 2.983, "b_ang": 2.983, "c_ang": 2.983, "alpha": 90.0, "beta": 90.0, "gamma": 90.0}, "bulk_modulus_at_fixed_shape_and_sites_GPa": 220}, "structures_r2SCAN": {"about": "The atoms are those nearest the guest, in Å from it, with z along the fault's normal.", "cell_ang": [[0.0, 8.438, 0.0], [-8.95, 0.0, 0.0], [-1.492, 0.0, 21.407]], "at_a_height_of_-1.22_ang": ["Pt 0.000 0.000 0.000", "Ru 0.009 0.000 2.475", "Ru 1.459 0.000 -2.150", "Ru -1.454 0.000 -2.157", "Ru -1.576 2.157 0.055", "Ru -1.576 -2.157 0.055", "Ru 1.584 2.154 0.055", "Ru 1.584 -2.154 0.055", "Al -2.966 0.000 -0.209", "Al 0.005 2.129 -2.093", "Al 0.005 -2.129 -2.093", "Al 2.979 0.000 -0.210", "Al -1.500 2.112 2.521", "Al -1.500 -2.112 2.521", "Al 1.510 2.117 2.522", "Al 1.510 -2.117 2.522", "Ru -2.991 0.000 2.224", "Ru 2.997 0.000 2.224", "Al 0.004 4.219 -0.191", "Al -2.988 2.106 -2.156", "Al -2.988 -2.106 -2.156", "Al 2.998 2.106 -2.153", "Al 2.998 -2.106 -2.153", "Al 0.006 0.000 -4.300", "Al -1.533 0.000 4.497", "Al 1.545 0.000 4.502"], "at_the_reference": ["Pt 0.000 0.000 0.000", "Ru 1.509 2.129 0.019", "Ru 1.509 -2.129 0.019", "Ru -1.511 2.129 0.021", "Ru -1.511 -2.129 0.021", "Ru 1.512 0.000 2.130", "Ru -1.517 0.000 2.128", "Ru -1.510 0.000 -2.136", "Ru 1.510 0.000 -2.140", "Al -0.001 2.111 -2.082", "Al -0.001 -2.111 -2.082", "Al 2.971 0.000 -0.005", "Al -2.975 0.000 -0.007", "Al -0.001 2.108 2.136", "Al -0.001 -2.108 2.136", "Al -0.002 0.000 4.217", "Al 2.990 2.114 -2.092", "Al 2.990 -2.114 -2.092", "Al -2.992 2.111 -2.092", "Al -2.992 -2.111 -2.092", "Al -0.002 4.219 -0.007", "Al 2.989 2.113 2.143", "Al 2.989 -2.113 2.143", "Al -0.002 0.000 -4.242", "Al -2.993 2.114 2.143", "Al -2.993 -2.114 2.143"]}, "notes_on_the_results": {"doubts": ["The two farthest sites differ by 0.065 eV, or 8% of the largest energy near the fault, so the reference is that uncertain.", "r²SCAN gave the host's atoms moments of up to 0.39 μB, though it isn't a magnet, and magnetised the fault even without a guest. It tends to overstate metals' magnetism.", "This is the straight path's top. Without a guest, a path that relaxes sideways is 9% lower in r²SCAN."]}, "run_times": ["r²SCAN relaxation of the perfect crystal, in the DFT code (2 atoms): 15 s on 8 vCPUs (AMD EPYC).", "r²SCAN single points of the perfect crystal, in the DFT code (20 atoms): 61 s on 8 vCPUs (AMD EPYC).", "r²SCAN relaxations and single points along a slip, in the DFT code (20 atoms): 681 s on 16 vCPUs (AMD EPYC).", "a search of a guest's sites and forms on the learned potential PET-MAD (120 atoms): 30 s on 16 vCPUs (AMD EPYC).", "r²SCAN runs of the wide cell without a guest, in the DFT code, 2 runs (120 atoms): 376 to 501 s each on 16 vCPUs (AMD EPYC 9755, Intel Xeon).", "r²SCAN relaxation and single point of a guest at one site, in the DFT code, 5 runs (120 atoms): 4,341 to 7,447 s each on 32 vCPUs (AMD EPYC 9755, Intel Xeon).", "PBEsol search for the perfect crystal's volume, in the DFT code (2 atoms): 6 s on 8 vCPUs (AMD EPYC).", "PBEsol single points on r²SCAN's structures, in the DFT code, 3 runs (120 atoms): 26 to 28 s each on one H100.", "RPBE search for the perfect crystal's volume, in the DFT code (2 atoms): 9 s on 8 vCPUs (AMD EPYC).", "RPBE single points on r²SCAN's structures, in the DFT code, 3 runs (120 atoms): 30 to 31 s each on one H100."]}